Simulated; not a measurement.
{"series": "Adsorption of single atoms on fluorinated MgO(111), with 13.1 bridging F per nm²", "what_changes": "the element", "about": "These values are gathered from the members' own records, and the series may have further members that aren't given here. A pair of members is compared in the methods that have both. The methods disagree on it if two put it in opposite orders, each by more than any stated margin, and it's otherwise too close to tell if one is within that margin. Signs are counted likewise. A percentage is null where the mean size is within the margin. Agreement between methods doesn't show that they're right.", "quantities": [{"quantity": "adsorption energy, in eV", "methods_and_checks": ["Plane-wave PAW DFT, with one adsorbate in a periodic slab's cell. A learned potential proposed the poses, r²SCAN+rVV10 relaxed the best, and the other functionals took its lowest structure, which they relaxed again on metals and left as it was elsewhere, so another form may be lower in them. Each value is for the lowest structure found in which the adsorbate stays whole, counted from the clean slab and the free adsorbate, and is negative for binding. A member that reacted in every start, or in effect in its lowest structure, is missing. Reactions weren't searched for and no barrier was calculated, so a member with no remark on a lower product may be only metastable too. Members can also differ in their cell, as each one's coverage shows, and unlike surfaces in their slab's thickness and in how fully they're ended."], "members": [{"member": "H", "note": "1.1 per nm²; no bond to the surface; its class is unchecked against measurements", "r²SCAN+rVV10": -0.05, "rev-vdW-DF2": -0.05, "RPBE-D3": -0.04, "HSE06-D3": -0.04, "ωB97M-V": 0.02}, {"member": "N", "note": "1.1 per nm²; no bond to the surface; its class is unchecked against measurements", "r²SCAN+rVV10": -0.07, "rev-vdW-DF2": -0.06, "RPBE-D3": -0.08, "HSE06-D3": -0.08, "ωB97M-V": -0.06}, {"member": "O", "note": "1.1 per nm²; O bonded to the surface's Mg at 1.93 Å, with 3 Mg–O bonds of the slab opened, reaching below the outermost atoms; its class is unchecked against measurements", "r²SCAN+rVV10": -0.52, "rev-vdW-DF2": -0.91, "RPBE-D3": -0.48, "HSE06-D3": -0.31, "ωB97M-V": -0.45}, {"member": "F", "note": "1.1 per nm²; F bonded to the surface's Mg at 1.77 Å, with 3 Mg–O bonds of the slab opened; on a denser k-mesh than usual; this state may have a partly filled band, so its energy may depend more than usual on the coverage; its class is unchecked against measurements; its own record has a doubt", "r²SCAN+rVV10": -0.63, "rev-vdW-DF2": -1.38, "RPBE-D3": -1.35}, {"member": "Cl", "note": "1.1 per nm²; no bond to the surface; its class is unchecked against measurements", "r²SCAN+rVV10": -0.16, "rev-vdW-DF2": -0.16, "RPBE-D3": -0.16, "HSE06-D3": -0.17, "ωB97M-V": -0.06}], "agreement": {"margin": 0.05, "all methods": {"on_each_member's_sign": {"agree": 4, "disagree": 0, "too_close_to_tell": 1}, "on_each_pair's_order": {"agree": 8, "disagree": 0, "too_close_to_tell": 2}}, "rev-vdW-DF2 against r²SCAN+rVV10": {"on_each_member's_sign": {"agree": 4, "disagree": 0, "too_close_to_tell": 1}, "on_each_pair's_order": {"agree": 9, "disagree": 0, "too_close_to_tell": 1}, "mean_difference": -0.226, "mean_absolute_difference_as_percent_of_the_mean_size": 80.4, "mean_absolute_difference_in_changes_between_members_as_percent_of_their_mean_size": 118.6}, "RPBE-D3 against r²SCAN+rVV10": {"on_each_member's_sign": {"agree": 4, "disagree": 0, "too_close_to_tell": 1}, "on_each_pair's_order": {"agree": 9, "disagree": 0, "too_close_to_tell": 1}, "mean_difference": -0.136, "mean_absolute_difference_as_percent_of_the_mean_size": 54.5, "mean_absolute_difference_in_changes_between_members_as_percent_of_their_mean_size": 95.7}, "HSE06-D3 against r²SCAN+rVV10": {"on_each_member's_sign": {"agree": 3, "disagree": 0, "too_close_to_tell": 1}, "on_each_pair's_order": {"agree": 5, "disagree": 0, "too_close_to_tell": 1}, "mean_difference": 0.05, "mean_absolute_difference_as_percent_of_the_mean_size": 30.0, "mean_absolute_difference_in_changes_between_members_as_percent_of_their_mean_size": 45.3}, "ωB97M-V against r²SCAN+rVV10": {"on_each_member's_sign": {"agree": 3, "disagree": 0, "too_close_to_tell": 1}, "on_each_pair's_order": {"agree": 4, "disagree": 0, "too_close_to_tell": 2}, "mean_difference": 0.0625, "mean_absolute_difference_as_percent_of_the_mean_size": 31.2, "mean_absolute_difference_in_changes_between_members_as_percent_of_their_mean_size": 18.0}}}]}